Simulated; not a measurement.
{"reaction": "Al(CH3CH(CH3)O)(CH3)2 + Si(O)(OSiH3)3 → Al(CH3C(CH3)O)(CH3)2 + Si(OH)(OSiH3)3", "site": "Si(O)(OSiH3)3 stands for a non-bridging oxygen, which is an Si–O radical. The surface is silica.", "what": "Abstraction. It breaks C–H, and makes O–H.", "abbreviations": {"CH3CH(CH3)O": "isopropoxide"}, "about": "In area-selective deposition, unwanted growth often starts at a few sites or flaws of the surface that should stay bare. This is one first reaction at such a site, of a precursor, a fragment of one, an inhibitor, a co-reactant or a by-product. The second reactant is a small molecule that stands for one site of a surface, and its other groups only cap the bonds that would go on into the solid. It's free in the gas, so it lacks the solid's stiffness, crowding and neighbouring sites, and a cap that bends round and binds can set a value or a trend. Each molecule is taken as a monomer, though some dimerise, as many of Al's do. The entropies and rates are those of two free molecules, so they don't give a chance of sticking to a surface. The reaction was listed by rule, so the same pair may react faster in another way, and its molecules may never have been made. A complex may be held by a cap, and needn't be the lowest. Formulas show which atoms were joined at the start, and no multiple bonds.", "method": {"program": "PySCF 2.15.1, in Gaussian basis sets with density fitting. Elements beyond Kr have scalar-relativistic core potentials, and lighter ones no relativity.", "search": "The learned potential OrbMol-v2 searched each molecule's shapes, conformers and spins. It sought the path from random guesses with the bonds half made, and by drawing the free molecules together, and followed each saddle down on both sides. Isomers of one complex are taken to interconvert freely.", "structures": "The lowest few forms of each molecule and the lowest path's saddles were relaxed in ωB97X-D3(BJ), in def2-TZVP with def2-SVP on C and H. So were that path's intermediates, and the reactants' complex and the deepest one where the potential binds them by over 34 kJ/mol, in one whole spin. That functional also gave the harmonic vibrations (by finite differences), the dipoles, the Mayer bond orders and the Hirshfeld charges, whose free atoms are spherical, spin-restricted Hartree–Fock ones.", "energies": "Single points on those structures in def2-TZVPD, with no counterpoise correction. ωB97M-V is the main method, and each molecule has the spin that is lowest in it. Open shells are unrestricted, and so is a singlet saddle, pair's complex or molecule with a partly filled d shell, where ωB97X-D3(BJ) finds that lower. Those states were tested for stability only in that functional, from which the others start. The d⁰ molecules of Cr, Ru and Os were tested too, unless a doubt says otherwise, but are taken as open shells only where all four functionals prefer that by 8 kJ/mol or more, since exact exchange favours it. Other singlet molecules are restricted and untested. r²SCAN has no exact exchange, and usually puts barriers too low. Spin–orbit coupling is left out, but for the levels of free O, OH and halogen atoms, which are from separate first-order PBE0 runs in our DFT code.", "CCSD(T)": "On restricted Hartree–Fock orbitals with a frozen core, in def2-TZVPP, plus MP2's change on going to def2-QZVPP. It isn't extrapolated to a complete basis. Transition metals' outer s and p shells, and the d shells of Ga to Br and In to I, are correlated in these valence bases with no counterpoise correction, which overbinds their saddles and complexes (by up to 26 kJ/mol, or 39%, in a few tests in MP2).", "thermal_terms": "Ideal gases at 1 bar, of rigid rotors with unscaled harmonic vibrations, each in one conformer. The entropy of modes under about 100 cm⁻¹ is damped by Grimme's formula. All the methods share these terms.", "rates": "Transition-state theory from the free reactants over each saddle, with Eckart's tunnelling. That is in series with their meeting, as hard spheres 5 Å across, and with the products' parting, by detailed balance with such a meeting (or for a single product, with its falling apart at kT/h). They're forward rates, in the limit of high pressure, with any complex in a steady state. An error of 10 kJ/mol changes one eightfold at 300 °C. The shared entropies' error can be tenfold too, and isn't in the spread."}, "known_errors": ["Against measurements on small molecules, ωB97M-V missed three of our five marks. Its reaction enthalpies are off by 7 kJ/mol on average (8%) in 27 cases with no transition metal, which passed, and by 20 (24%) in 14 with one, which missed. Its 16 rates of abstraction are off threefold on average, which passed. Its 12 other rates are off twentyfold, and their changes between like cases by 106%, which missed. The worst are its only two of transition metals: Ti(NMe2)4 with NH3 is ten million times too slow, for no known reason, and Fe(CO)4 with H2, which changes spin, 20,000 times too fast. Its 20 activation energies are off by 7 kJ/mol (42%), which missed. In that order CCSD(T), which lacks that Ti case, is off by 6%, 16%, elevenfold, eightfold and 21%. Four more cases have no calculated rate. Nearly all the rates are of silanes and germanes, and none is of Mo, W, Ru, Rh or Ir, nor of an exchange between centres, a silylation, an addition to an oxo or a transfer of O.", "In 47 random cases with a rate, most of them small, a separate search from other random starts gave one over ten times higher in 1 (2%), by 300,000 times, and over ten times lower in 2.", "DFT refines only the potential's lowest saddle for a stage, unless that fails. ", "No site's model was checked against a measurement on a surface. So a small difference between two sites may be chance."], "molecules": {"Al(CH3CH(CH3)O)(CH3)2": {"spin": "singlet", "reacting_bonds": ["C–H 1.11 Å, order 0.92"], "charges_e": ["Al +0.61", "C +0.03"], "dipole_D": 0.99, "symmetry_number": 1}, "Si(O)(OSiH3)3": {"spin": "doublet", "dipole_D": 1.33, "symmetry_number": 1}, "Al(CH3C(CH3)O)(CH3)2": {"spin": "doublet", "charges_e": ["Al +0.62"], "dipole_D": 0.88, "symmetry_number": 1}, "Si(OH)(OSiH3)3": {"spin": "singlet", "reacting_bonds": ["O–H 0.96 Å, order 0.93"], "charges_e": ["O -0.31"], "dipole_D": 0.85, "symmetry_number": 1}}, "reaction_enthalpy_at_298_K_kJ_mol": {"ωB97M-V": -121.9, "PW6B95-D3(BJ)": -124.5, "PBE0-D3(BJ)": -127.1, "r²SCAN-D4": -127.8, "CCSD(T)": -124.9, "range": "5.9 kJ/mol, 5% of their mean size", "signs": "agree"}, "of_which_zero_point_kJ_mol": -5.5, "reaction_entropy_at_298_K_J_mol_K": -3.4, "ωB97M-V_reaction_free_energy_at_1_bar_kJ_mol": {"100 °C": -121.1, "200 °C": -121.5, "300 °C": -122.2, "400 °C": -123.1}, "paths": [{"whole_spin": "doublet", "tries": 88, "path": "The lowest found. A lower one may exist.", "stages": [{"no_barrier": "On the potential the free reactants can fall together into the products' complex with no barrier. ωB97X-D3(BJ) single points at 19 places on that approach, from +5 to -219 kJ/mol over those molecules in their lowest spins, show none over 4 kJ/mol, though one between two of them wouldn't show, and that functional and basis tend to bind more than ωB97M-V does."}], "lowest_complexes_found": [{"what": "the reactants' complex", "enthalpy_over_the_free_reactants_at_298_K_kJ_mol": {"ωB97M-V": -279.7, "PW6B95-D3(BJ)": -286.7, "PBE0-D3(BJ)": -279.4, "r²SCAN-D4": -291.8, "range": "12.4 kJ/mol, 4% of their mean size", "signs": "agree"}, "entropy_at_298_K_J_mol_K": -232.4, "parting": ["C–H 1.11 Å, order 0.91"], "forming": ["O–H 2.94 Å, order 0.00"], "other_bonds_between_the_two": ["Al–O 1.72 Å, order 1.01"], "charge_on_the_first_reactants_atoms_e": 0.35, "spin_on_them": 0.98}]}], "rates": {"no_saddle": "The methods enter only by the reaction's free energy, so their agreement says nothing of the rate's error.", "°C": [100, 200, 300, 400], "log10_rate_constant_cm3_per_molecule_and_s": {"hard spheres": [-9.6, -9.5, -9.5, -9.5]}, "ωB97M-V_log10_chance_per_collision": [0.0, 0.0, 0.0, 0.0], "ωB97M-V_limited_at_300_°C_by": "the reactants' meeting, so this is only a ceiling, and the need to line up can make the real rate far lower"}, "doubts": ["Some of these results are doubtful; see the notes after them."], "notes_on_the_results": {"doubts": ["The pair has a bound form at -280 kJ/mol in ωB97M-V, far under both the free reactants and the products. Unless only a cap holds that, the molecule may stay on the site instead, or react in another way.", "At 100 °C and 1 bar a complex's free energy in ωB97M-V is 72 kJ/mol under both the free reactants' and the products'. So once collisions have cooled it the pair can be held there, and the products may come far more slowly than this rate, which counts only free reactants."]}, "run_times": ["search over shapes, conformers and spins, with the learned potential OrbMol-v2, 4 runs (17 to 20 atoms): 46 to 100 s each on 4 vCPUs (AMD EPYC, Intel Xeon).", "ωB97X-D3(BJ) relaxations and vibrations, and single points in four functionals, in PySCF, 2 runs (19 to 20 atoms): 726 to 1,784 s each on 8 vCPUs (AMD EPYC).", "ωB97X-D3(BJ) relaxations and vibrations, and single points in four functionals, in PySCF, 2 runs (17 to 18 atoms): 841 to 2,027 s each on 16 vCPUs (AMD EPYC, Intel Xeon).", "search for a reaction's path, with the learned potential OrbMol-v2 (37 atoms): 1,444 s on 16 vCPUs (AMD EPYC).", "ωB97X-D3(BJ) single points along a path, in PySCF (37 atoms): 5,674 s on 32 vCPUs (AMD EPYC).", "ωB97X-D3(BJ) relaxation of a complex, its vibrations, and single points in four functionals, in PySCF (37 atoms): 9,688 s on 32 vCPUs (AMD EPYC).", "CCSD(T) in a triple-zeta basis, and MP2 in that and a quadruple-zeta one, in PySCF (20 atoms): 2,099 s on 16 vCPUs (Intel Xeon).", "CCSD(T) in a triple-zeta basis, and MP2 in that and a quadruple-zeta one, in PySCF, 3 runs (17 to 19 atoms): 2,773 to 15,304 s each on 32 vCPUs (AMD EPYC, Intel Xeon)."]}